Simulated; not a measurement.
{"formula": "Y6BTe5", "space_group": "C2/m", "property": "Bader charges", "method": {"name": "r²SCAN+rVV10, with Bader's analysis of the density", "program": "our DFT code", "known_error": "In our tests on over 100 crystals, our DFT code's and VASP's mean charges of an element differed by 0.01 e in the median, and by about 0.3 e at most, in perchlorates, where our DFT code's match a calculation with all the electrons."}, "notes": ["Sites are numbered by element in the order of the structure's list, and are given only where an element's atoms differ by 0.05 e or more.", "A Bader charge is not an oxidation state: in a salt it's usually smaller, and in an alloy it also counts how the atoms share the space.", "Our own script averages the atoms' charges, and gives any maximum of the density on a bond between two like atoms of a non-metal or metalloid to those atoms.", "Electrons between the atoms, as in an electride, count as an atom's unless the density has a maximum there.", "The values leave out spin–orbit coupling."], "values": {"mean_charges_e": {"Y": 1.66, "B": -2.62, "Te": -1.47}, "charges_of_unlike_sites_e": {"Te1": -1.44, "Te2": -1.51, "Te3": -1.45}, "mean_basin_volumes_Å3": {"Y": 16.9, "B": 27.8, "Te": 40.4}}, "structure": {"cell": {"a": 7.445, "b": 12.795, "c": 7.373, "beta": 109.41}, "sites": [["Y", "4i", 0.2099, 0, 0.7722], ["Y", "8j", 0.2158, 0.1445, 0.2176], ["B", "2a", 0, 0, 0], ["Te", "2d", 0, 0.5, 0.5], ["Te", "4g", 0, 0.336, 0], ["Te", "4h", 0, 0.1795, 0.5]], "relaxed_in": "r²SCAN+rVV10", "starting_structure": "a guess, made by putting other elements into another crystal's structure, and relaxing or resizing it with learned potentials"}, "ground_state": {"method": "r²SCAN+rVV10", "program": "our DFT code", "energy_above_hull_meV_per_atom": 0, "magnetic_order": "none"}, "run_times": {"this_property": ["Our DFT code, r²SCAN+rVV10 single point with Bader charges (12 atoms, 288 k-points): 22 s on 16 vCPUs (AMD EPYC)."]}}